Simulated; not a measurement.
{"material": "Fm-3m Li₂O(111) on P4₂/mnm SnO₂(101)", "family": "junctions of semiconductors and insulators", "design": {"substrate": "SnO2", "film": "Li2O", "fit": 1}, "method": "One abrupt interface between two stoichiometric slabs in vacuum, at 0 K, with the film strained to the substrate. Indices are on the axes of each space group's standard setting. Each crystal was relaxed beforehand in r²SCAN+rVV10 in VASP. The learned potential PET-MAD ranked its faces and endings, and with D3 chose the arrangement, and but for magnetic metals and some other magnets set the film's thinning and inner displacements and each slab's far face, which DFT holds as they are. r²SCAN+rVV10 in our DFT code (PAW, 480 eV, dipole correction) relaxed up to 6 Å on each side of the interface, and the same atoms of each slab alone, for up to three pairs of endings. The values are those of the pair with the highest work of separation less the cost of its two cuts, which is the potential's less what the bare slabs gain in DFT. Band edges are those of the unstrained bulk crystals in HSE06, plus any spin–orbit shift from r²SCAN in VASP, lined up by the atoms' potentials in each slab's middle, and followed to the interface along any field there.", "check_against_measurements": {"summary": "The valence offsets were compared with published measurements on 103 pairs, whatever face was measured, and the conduction offsets on 40, many of them derived from measured gaps. They were 0.91 and 0.93 eV off (root mean square). Half of the valence offsets were within 0.38 eV, but 19 missed by over 1 eV, and the worst by 3.9 eV. Sorted afterwards, those with a face that is said to be made neutral by a partly filled plane, or with a warning of a field, did no better than predicting no change, and those with a gap of over 6 eV were about 1.2 eV off. The work and the dipole are unchecked. About a fifth of the library was added after this comparison: most of its magnets, ordered alloys and semimetals, every crystal of over 24 atoms, and those with Pr, Nd or a noble gas.", "properties": {"valence offset": {"bar": "missed, with a mean error in a change of 0.92 eV, against a bar of 0.35 and 1.76 for predicting no change", "least_change_taken_as_resolved": "0.95 eV"}, "conduction offset": {"bar": "missed, with a mean error in a change of 0.70 eV, against a bar of 0.35 and 1.42 for predicting no change", "least_change_taken_as_resolved": "0.95 eV"}}}, "known_limit": "Our DFT code often warns that a k-mesh, which is shifted off Γ, lacks the crystal's symmetry. For 107 bulk crystals with that warning, the HSE06 gaps were within 0.1 eV of VASP's. Its effect on the slabs is untested.", "warnings": ["Nothing tests how far the two crystals would react in time, or whether this interface could be grown. Other faces, endings or oxygen contents can give very different values."], "caution": "Some of these results are doubtful; see the notes after them.", "substrate": {"formula": "SnO2", "space_group": "P4_2/mnm", "lattice_lengths_A": [4.752, 4.752, 3.205], "face": "(101)", "cells_in_the_ending": 1, "outer_planes_before_relaxing": "O₂, Sn₂ at 0.8 Å, O₂ at 1.6 Å, O₂ at 2.7 Å", "on_the_relaxed_bare_face": "each element's outermost atom lies at a depth of 0.0 Å for O and 0.9 Å for Sn", "hse06_gap_eV": 2.85, "r2scan_rvv10_gap_without_spin_orbit_coupling_eV": 1.75, "spin_orbit_coupling_included": true, "bare_ionisation_energy_eV": 8.7, "bare_electron_affinity_eV": 5.85}, "film": {"formula": "Li2O", "space_group": "Fm-3m", "lattice_lengths_A": [4.565, 4.565, 4.565], "face": "(111)", "cells_in_the_ending": 1, "outer_planes_before_relaxing": "Li, O at 0.7 Å, Li at 1.3 Å, Li at 2.6 Å", "on_the_relaxed_bare_face": "each element's outermost atom lies at a depth of 0.0 Å for Li and 0.6 Å for O", "note": "The lattice lengths are the unstrained crystal's, and the bare levels the strained film's.", "hse06_gap_eV": 6.67, "r2scan_rvv10_gap_without_spin_orbit_coupling_eV": 5.72, "spin_orbit_coupling_included": false, "bare_ionisation_energy_eV": 5.0, "bare_electron_affinity_eV": -1.67}, "fit": "6 cells of Li₂O(111) on 2 of SnO₂(101), with [1-21] along [10-1], in 54.5 Å² and 210 atoms; the film is strained by +2.5% and −1.8% in the plane and +0.0% along its normal", "values": {"valence_offset_eV": 1.77, "conduction_offset_eV": 5.59, "work_of_separation_J_per_m2": 1.47, "shortest_distance_across_A": 1.9, "interface_dipole_eV": -1.93, "alignment": "staggered (type II), with the lower conduction edge in SnO₂ and the higher valence edge in Li₂O"}, "standard_errors": {}, "definitions": {"valence_offset_eV": "The film's valence edge less the substrate's.", "conduction_offset_eV": "The film's conduction edge less the substrate's.", "work_of_separation_J_per_m2": "The energy to part the interface into two relaxed slabs, with the film still strained.", "shortest_distance_across_A": "The shortest distance between an atom of the substrate and one of the film.", "interface_dipole_eV": "How far joining raises the film's levels against the substrate's, from where a common vacuum level puts them."}, "search": ["the learned potential PET-MAD, with D3's dispersion, relaxed 32 placings, and has a work of separation of 1.61 J/m² for this one", "SnO₂ ends, before relaxing and in one cell of its face, in O₂, Sn₂ at 0.8 Å, O₂ at 1.6 Å, O₂ at 2.7 Å", "Li₂O ends, before relaxing and in one cell of its face, in Li, O at 0.7 Å, Li at 1.3 Å, Li at 2.6 Å"], "other_endings": [], "bonding": "shortest distance across 1.90 Å (Li–O, the film's atom first); contacts within 1.17 times their covalent radii and 0.7 Å of both atoms' shortest: Li–O 14.7 per nm² at 1.90–2.08 Å, O–Sn 3.7 per nm² at 2.00 Å", "structure": {"cell_A": [[0.0, 5.732, 0.0], [-9.504, 0.0, 0.0], [0.0, 0.0, 50.4]], "symbols": "O O Sn Sn O O O O Sn Sn O O O O Sn Sn O O O O Sn Sn O O O O Sn Sn O O O O Sn Sn O O O O Sn Sn O O O O Sn Sn O O O O Sn Sn O O O O Sn Sn O O O O Sn Sn O O O O Sn Sn O O O O Sn Sn O O O O Sn Sn O O Li O Li Li O Li Li O Li Li O Li Li O Li Li O Li Li O Li Li O Li Li O Li Li O Li Li O Li Li O Li Li O Li Li O Li Li O Li Li O Li Li O Li Li O Li Li O Li Li O Li Li O Li Li O Li Li O Li Li O Li Li O Li Li O Li Li O Li Li O Li Li O Li Li O Li Li O Li Li O Li Li O Li Li O Li Li O Li Li O Li Li O Li Li O Li Li O Li Li O Li Li O Li Li O Li", "substrate_atoms": 84, "positions_from_the_learned_potential_A": [[-3.26, 3.85, 6.89], [-3.88, 0.99, 6.89], [-4.57, 5.09, 7.77], [-2.56, 2.23, 7.76], [-1.47, 0.51, 8.46], [-0.91, 3.38, 8.47], [-3.3, 2.03, 9.65], [-3.83, 4.89, 9.65], [-4.78, 3.22, 10.37], [-2.34, 0.36, 10.37], [-1.45, 4.43, 11.19], [-0.93, 1.57, 11.19], [-3.3, 0.23, 12.22], [-3.83, 3.1, 12.22], [-4.75, 1.44, 13.03], [-2.38, 4.3, 13.03], [-1.45, 2.64, 13.84], [-0.92, 5.51, 13.84], [-3.3, 4.17, 14.88], [-3.83, 1.31, 14.88], [-4.75, 5.38, 15.69], [-2.38, 2.51, 15.69], [-1.45, 0.85, 16.5], [-0.92, 3.71, 16.5], [-3.3, 2.38, 17.53], [-3.83, 5.25, 17.53], [-4.75, 3.58, 18.35], [-2.38, 0.72, 18.35], [-1.45, 4.79, 19.16], [-0.92, 1.92, 19.16], [-3.28, 0.63, 20.21], [-3.84, 3.49, 20.2], [-4.75, 1.83, 20.99], [-2.38, 4.7, 20.99], [-1.42, 3.02, 21.7], [-0.94, 0.14, 21.87], [-3.32, 4.49, 22.85], [-3.8, 1.62, 22.86], [-4.89, 5.64, 23.51], [-2.23, 2.78, 23.5], [-1.56, 1.25, 24.56], [-1.13, 4.12, 24.49], [-8.01, 3.85, 6.89], [-8.63, 0.99, 6.89], [-9.32, 5.09, 7.77], [-7.31, 2.23, 7.76], [-6.22, 0.51, 8.46], [-5.66, 3.38, 8.47], [-8.05, 2.03, 9.65], [-8.58, 4.89, 9.65], [-0.03, 3.22, 10.37], [-7.1, 0.36, 10.37], [-6.2, 4.43, 11.19], [-5.68, 1.57, 11.19], [-8.05, 0.23, 12.22], [-8.58, 3.1, 12.22], [0.0, 1.44, 13.03], [-7.13, 4.3, 13.03], [-6.2, 2.64, 13.84], [-5.68, 5.51, 13.84], [-8.05, 4.17, 14.88], [-8.58, 1.31, 14.88], [0.0, 5.38, 15.69], [-7.13, 2.51, 15.69], [-6.2, 0.85, 16.5], [-5.68, 3.71, 16.5], [-8.05, 2.38, 17.53], [-8.58, 5.25, 17.53], [0.0, 3.58, 18.35], [-7.13, 0.72, 18.35], [-6.2, 4.79, 19.16], [-5.68, 1.92, 19.16], [-8.06, 0.54, 20.19], [-8.57, 3.41, 20.19], [-9.48, 1.74, 20.99], [-7.15, 4.61, 20.99], [-6.19, 3.01, 21.87], [-5.7, 0.15, 21.7], [-8.0, 4.54, 22.9], [-8.63, 1.67, 22.89], [-9.49, 5.68, 23.74], [-7.13, 2.82, 23.75], [-5.99, 1.25, 24.49], [-5.56, 4.1, 24.56], [-1.18, 0.82, 43.51], [-9.1, 5.62, 42.88], [-2.77, 1.8, 42.23], [-9.11, 5.64, 40.92], [-2.76, 1.82, 40.26], [-1.18, 0.87, 39.62], [-2.77, 1.84, 38.31], [-1.19, 0.88, 37.66], [-9.11, 5.66, 37.0], [-1.19, 0.88, 35.68], [-9.11, 5.66, 35.02], [-2.77, 1.84, 34.36], [-9.11, 5.66, 33.04], [-2.77, 1.84, 32.38], [-1.19, 0.88, 31.72], [-2.69, 1.87, 30.35], [-1.16, 0.83, 29.75], [-9.01, 5.64, 29.21], [-1.38, 1.01, 27.92], [-1.13, 2.68, 27.13], [-2.7, 1.88, 26.47], [-4.35, 0.82, 43.51], [-2.77, 5.62, 42.88], [-5.93, 1.8, 42.23], [-2.77, 5.64, 40.92], [-5.93, 1.82, 40.26], [-4.35, 0.87, 39.62], [-5.94, 1.84, 38.31], [-4.35, 0.88, 37.66], [-2.77, 5.66, 37.0], [-4.35, 0.88, 35.68], [-2.77, 5.66, 35.02], [-5.94, 1.84, 34.36], [-2.77, 5.66, 33.04], [-5.94, 1.84, 32.38], [-4.35, 0.88, 31.72], [-5.93, 1.85, 30.42], [-4.38, 0.91, 29.75], [-2.86, 5.64, 29.09], [-4.49, 0.96, 27.68], [-4.26, 2.88, 27.12], [-5.18, 2.56, 25.62], [-2.77, 3.69, 43.51], [-1.18, 2.75, 42.88], [-4.35, 4.66, 42.23], [-1.19, 2.77, 40.92], [-4.35, 4.68, 40.26], [-2.77, 3.73, 39.62], [-4.35, 4.7, 38.31], [-2.77, 3.75, 37.66], [-1.19, 2.79, 37.0], [-2.77, 3.75, 35.68], [-1.19, 2.79, 35.02], [-4.35, 4.7, 34.36], [-1.19, 2.79, 33.04], [-4.35, 4.7, 32.38], [-2.77, 3.75, 31.72], [-4.43, 4.74, 30.35], [-2.74, 3.78, 29.75], [-0.93, 3.04, 28.91], [-2.64, 3.82, 27.67], [-2.86, 0.02, 27.13], [-4.41, 4.76, 26.48], [-7.52, 0.82, 43.51], [-5.93, 5.62, 42.88], [-9.1, 1.8, 42.23], [-5.94, 5.64, 40.92], [-9.1, 1.82, 40.26], [-7.52, 0.87, 39.62], [-9.11, 1.84, 38.31], [-7.52, 0.88, 37.66], [-5.94, 5.66, 37.0], [-7.52, 0.88, 35.68], [-5.94, 5.66, 35.02], [-9.11, 1.84, 34.36], [-5.94, 5.66, 33.04], [-9.11, 1.84, 32.38], [-7.52, 0.88, 31.72], [-9.15, 1.85, 30.44], [-7.58, 0.95, 29.85], [-6.18, 0.16, 28.92], [-7.15, 1.04, 26.13], [-7.85, 2.88, 25.62], [-0.06, 1.79, 25.87], [-5.94, 3.69, 43.51], [-4.35, 2.75, 42.88], [-7.52, 4.66, 42.23], [-4.35, 2.77, 40.92], [-7.52, 4.68, 40.26], [-5.94, 3.73, 39.62], [-7.52, 4.7, 38.31], [-5.94, 3.75, 37.66], [-4.35, 2.79, 37.0], [-5.94, 3.75, 35.68], [-4.35, 2.79, 35.02], [-7.52, 4.7, 34.36], [-4.35, 2.79, 33.04], [-7.52, 4.7, 32.38], [-5.94, 3.75, 31.72], [-7.48, 4.72, 30.45], [-5.96, 3.7, 29.75], [-4.26, 2.77, 29.09], [-5.74, 3.88, 27.91], [-5.99, 5.55, 27.14], [-7.06, 4.65, 25.87], [-9.1, 3.69, 43.51], [-7.52, 2.75, 42.88], [-1.18, 4.66, 42.23], [-7.52, 2.77, 40.92], [-1.18, 4.68, 40.26], [-9.1, 3.73, 39.62], [-1.19, 4.7, 38.31], [-9.11, 3.75, 37.66], [-7.52, 2.79, 37.0], [-9.11, 3.75, 35.68], [-7.52, 2.79, 35.02], [-1.19, 4.7, 34.36], [-7.52, 2.79, 33.04], [-1.19, 4.7, 32.38], [-9.11, 3.75, 31.72], [-1.19, 4.71, 30.42], [-9.05, 3.81, 29.85], [-7.61, 2.78, 29.22], [-9.49, 3.91, 26.13], [-8.78, 0.01, 25.62], [-1.91, 5.42, 25.64]], "relaxed_positions_A": [[-3.26, 3.85, 6.89], [-3.88, 0.99, 6.89], [-4.57, 5.09, 7.77], [-2.56, 2.23, 7.76], [-1.47, 0.51, 8.46], [-0.91, 3.38, 8.47], [-3.3, 2.03, 9.65], [-3.83, 4.89, 9.65], [-4.78, 3.22, 10.37], [-2.34, 0.36, 10.37], [-1.45, 4.43, 11.19], [-0.93, 1.57, 11.19], [-3.3, 0.23, 12.22], [-3.83, 3.1, 12.22], [-4.75, 1.44, 13.03], [-2.38, 4.3, 13.03], [-1.45, 2.64, 13.84], [-0.92, 5.51, 13.84], [-3.3, 4.17, 14.88], [-3.83, 1.31, 14.88], [-4.75, 5.38, 15.69], [-2.38, 2.51, 15.69], [-1.45, 0.85, 16.5], [-0.92, 3.71, 16.5], [-3.3, 2.38, 17.53], [-3.83, 5.25, 17.53], [-4.75, 3.58, 18.35], [-2.38, 0.72, 18.35], [-1.45, 4.79, 19.16], [-0.92, 1.92, 19.16], [-3.3, 0.62, 20.19], [-3.83, 3.48, 20.19], [-4.75, 1.84, 21.0], [-2.38, 4.7, 21.0], [-1.42, 3.01, 21.71], [-0.93, 0.14, 21.85], [-3.34, 4.48, 22.84], [-3.79, 1.62, 22.84], [-4.89, 5.65, 23.51], [-2.23, 2.78, 23.51], [-1.54, 1.25, 24.55], [-1.14, 4.14, 24.49], [-8.01, 3.85, 6.89], [-8.63, 0.99, 6.89], [-9.32, 5.09, 7.77], [-7.31, 2.23, 7.76], [-6.22, 0.51, 8.46], [-5.66, 3.38, 8.47], [-8.05, 2.03, 9.65], [-8.58, 4.89, 9.65], [-0.03, 3.22, 10.37], [-7.1, 0.36, 10.37], [-6.2, 4.43, 11.19], [-5.68, 1.57, 11.19], [-8.05, 0.23, 12.22], [-8.58, 3.1, 12.22], [0.0, 1.44, 13.03], [-7.13, 4.3, 13.03], [-6.2, 2.64, 13.84], [-5.68, 5.51, 13.84], [-8.05, 4.17, 14.88], [-8.58, 1.31, 14.88], [0.0, 5.38, 15.69], [-7.13, 2.51, 15.69], [-6.2, 0.85, 16.5], [-5.68, 3.71, 16.5], [-8.05, 2.38, 17.53], [-8.58, 5.25, 17.53], [0.0, 3.58, 18.35], [-7.13, 0.72, 18.35], [-6.2, 4.79, 19.16], [-5.68, 1.92, 19.16], [-8.07, 0.55, 20.18], [-8.57, 3.41, 20.18], [-9.48, 1.75, 21.0], [-7.15, 4.62, 21.0], [-6.19, 3.01, 21.85], [-5.71, 0.15, 21.71], [-8.02, 4.53, 22.87], [-8.61, 1.66, 22.87], [-9.5, 5.69, 23.74], [-7.13, 2.82, 23.74], [-5.99, 1.27, 24.49], [-5.59, 4.11, 24.54], [-1.18, 0.84, 43.57], [-9.1, 5.63, 42.94], [-2.76, 1.82, 42.28], [-9.1, 5.65, 40.98], [-2.76, 1.84, 40.32], [-1.18, 0.89, 39.67], [-2.77, 1.85, 38.37], [-1.19, 0.9, 37.71], [-9.11, 5.68, 37.05], [-1.19, 0.9, 35.74], [-9.11, 5.68, 35.08], [-2.77, 1.85, 34.42], [-9.11, 5.68, 33.1], [-2.77, 1.85, 32.44], [-1.19, 0.9, 31.78], [-2.7, 1.89, 30.41], [-1.16, 0.86, 29.77], [-9.01, 5.65, 29.27], [-1.35, 1.01, 27.93], [-1.12, 2.7, 27.15], [-2.7, 1.91, 26.51], [-4.35, 0.84, 43.57], [-2.77, 5.63, 42.94], [-5.93, 1.82, 42.28], [-2.77, 5.65, 40.98], [-5.93, 1.84, 40.32], [-4.35, 0.89, 39.67], [-5.94, 1.85, 38.37], [-4.35, 0.9, 37.71], [-2.77, 5.68, 37.05], [-4.35, 0.9, 35.74], [-2.77, 5.68, 35.08], [-5.94, 1.85, 34.42], [-2.77, 5.68, 33.1], [-5.94, 1.85, 32.44], [-4.35, 0.9, 31.78], [-5.93, 1.86, 30.47], [-4.38, 0.94, 29.76], [-2.86, 5.67, 29.13], [-4.51, 0.98, 27.72], [-4.27, 2.9, 27.12], [-5.16, 2.58, 25.6], [-2.77, 3.71, 43.57], [-1.18, 2.77, 42.94], [-4.35, 4.68, 42.28], [-1.18, 2.79, 40.98], [-4.35, 4.7, 40.32], [-2.77, 3.75, 39.67], [-4.35, 4.72, 38.37], [-2.77, 3.76, 37.71], [-1.19, 2.81, 37.05], [-2.77, 3.76, 35.74], [-1.19, 2.81, 35.08], [-4.35, 4.72, 34.42], [-1.19, 2.81, 33.1], [-4.35, 4.72, 32.44], [-2.77, 3.76, 31.78], [-4.42, 4.76, 30.41], [-2.74, 3.8, 29.76], [-0.96, 2.99, 28.99], [-2.61, 3.85, 27.72], [-2.85, 0.04, 27.12], [-4.42, 4.77, 26.52], [-7.52, 0.84, 43.57], [-5.93, 5.63, 42.94], [-9.1, 1.82, 42.28], [-5.94, 5.65, 40.98], [-9.1, 1.84, 40.32], [-7.52, 0.89, 39.67], [-9.11, 1.85, 38.37], [-7.52, 0.9, 37.71], [-5.94, 5.68, 37.05], [-7.52, 0.9, 35.74], [-5.94, 5.68, 35.08], [-9.11, 1.85, 34.42], [-5.94, 5.68, 33.1], [-9.11, 1.85, 32.44], [-7.52, 0.9, 31.78], [-9.15, 1.86, 30.51], [-7.57, 0.95, 29.88], [-6.16, 0.13, 28.99], [-7.15, 1.08, 26.18], [-7.87, 2.9, 25.6], [-0.05, 1.81, 25.87], [-5.93, 3.71, 43.57], [-4.35, 2.77, 42.94], [-7.52, 4.68, 42.28], [-4.35, 2.79, 40.98], [-7.52, 4.7, 40.32], [-5.94, 3.75, 39.67], [-7.52, 4.72, 38.37], [-5.94, 3.76, 37.71], [-4.35, 2.81, 37.05], [-5.94, 3.76, 35.74], [-4.35, 2.81, 35.08], [-7.52, 4.72, 34.42], [-4.35, 2.81, 33.1], [-7.52, 4.72, 32.44], [-5.94, 3.76, 31.78], [-7.48, 4.73, 30.51], [-5.96, 3.73, 29.77], [-4.26, 2.81, 29.13], [-5.78, 3.87, 27.93], [-6.0, 5.56, 27.15], [-7.08, 4.67, 25.87], [-9.1, 3.71, 43.57], [-7.52, 2.77, 42.94], [-1.18, 4.68, 42.28], [-7.52, 2.79, 40.98], [-1.18, 4.7, 40.32], [-9.1, 3.75, 39.67], [-1.19, 4.72, 38.37], [-9.11, 3.76, 37.71], [-7.52, 2.81, 37.05], [-9.11, 3.76, 35.74], [-7.52, 2.81, 35.08], [-1.19, 4.72, 34.42], [-7.52, 2.81, 33.1], [-1.19, 4.72, 32.44], [-9.11, 3.76, 31.78], [-1.19, 4.73, 30.47], [-9.06, 3.82, 29.88], [-7.62, 2.79, 29.27], [-9.48, 3.94, 26.18], [-8.76, 0.04, 25.6], [-1.96, 5.44, 25.6]], "largest_force_eV_per_A": 0.03}, "notes_on_the_results": {"warnings": ["The joined cell has rearranged, moving an atom of Li in Li₂O by 1.7 Å, and another search could end elsewhere.", "The crystals have begun to react or mix, and the values include that. These atoms have lost at least half of their shortest bonds to their own crystal, and are bonded to the other: 2 Li of Li₂O (from O to O)."]}, "run_times": ["structure search with the learned potential PET-MAD and D3 (210 atoms): 605 s on 16 vCPUs (AMD EPYC).", "r²SCAN+rVV10 potentials and edges of a bulk crystal in our DFT code, 2 runs (3 to 6 atoms): 4 to 6 s each on 16 vCPUs (AMD EPYC, Intel Xeon).", "HSE06 band edges of a bulk crystal in our DFT code, 2 runs (3 to 6 atoms): 4 to 5 s each on 16 vCPUs (AMD EPYC).", "r²SCAN+rVV10 relaxation of a slab in our DFT code, 3 runs (84 to 210 atoms): 67 to 562 s each on 16 vCPUs (AMD EPYC, Intel Xeon).", "r²SCAN+rVV10 single point of a slab in our DFT code, 3 runs (84 to 210 atoms): 43 to 160 s each on 16 vCPUs (AMD EPYC, Intel Xeon)."]}